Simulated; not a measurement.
{"reaction": "SiH2Cl2 + CH3C(O)OH → SiHCl2OC(CH3)(O) + H2", "what": "Protolysis in the gas: the CH3C(O)O of CH3C(O)OH takes the place of H on Si, and that leaves with its H.", "about": "One reaction of two uncharged molecules in the gas. The first is a precursor for atomic layer or chemical vapour deposition, a fragment of one or the product of its earlier exchanges, and the other a co-reactant, etchant, by-product or radical that it may meet. Such reactions run where doses overlap, and are only analogues of those on a surface. The reaction was listed by rule, so the same pair may react faster in another way, and its molecules may never have been made. Each is taken as a monomer, though some, such as BH3 and many of Al's, dimerise. Formulas show which atoms are joined, and no multiple bonds.", "method": {"program": "PySCF 2.15.1, in Gaussian basis sets with density fitting. Elements beyond Kr have scalar-relativistic core potentials, and lighter ones no relativity.", "search": "The learned potential OrbMol-v2 searched each molecule's shapes, conformers and spins. It sought the path from random guesses with the bonds half made, and by drawing the free molecules together, and followed each saddle down on both sides. Isomers of one complex are taken to interconvert freely.", "structures": "The lowest few forms of each molecule and the lowest path's saddles were relaxed in ωB97X-D3(BJ), in def2-TZVP with def2-SVP on C and H. So were that path's intermediates, and the reactants' complex and the deepest one where the potential binds them by over 34 kJ/mol, in one whole spin. That functional also gave the harmonic vibrations (by finite differences), the dipoles, the Mayer bond orders and the Hirshfeld charges, whose free atoms are spherical, spin-restricted Hartree–Fock ones.", "energies": "Single points on those structures in def2-TZVPD, with no counterpoise correction. ωB97M-V is the main method, and each molecule has the spin that is lowest in it. Open shells are unrestricted, and so is a singlet saddle, pair's complex or molecule with a partly filled d shell, where ωB97X-D3(BJ) finds that lower. Those states were tested for stability only in that functional, from which the others start. The d⁰ molecules of Cr, Ru and Os were tested too, unless a doubt says otherwise, but are taken as open shells only where all four functionals prefer that by 8 kJ/mol or more, since exact exchange favours it. Other singlet molecules are restricted and untested. r²SCAN has no exact exchange, and usually puts barriers too low. Spin–orbit coupling is left out, but for the levels of free O, OH and halogen atoms, which are from separate first-order PBE0 runs in our DFT code.", "CCSD(T)": "On restricted Hartree–Fock orbitals with a frozen core, in def2-TZVPP, plus MP2's change on going to def2-QZVPP. It isn't extrapolated to a complete basis. Transition metals' outer s and p shells, and the d shells of Ga to Br and In to I, are correlated in these valence bases with no counterpoise correction, which overbinds their saddles and complexes (by up to 26 kJ/mol, or 39%, in a few tests in MP2).", "thermal_terms": "Ideal gases at 1 bar, of rigid rotors with unscaled harmonic vibrations, each in one conformer. The entropy of modes under about 100 cm⁻¹ is damped by Grimme's formula. All the methods share these terms.", "rates": "Transition-state theory from the free reactants over each saddle, with Eckart's tunnelling. That is in series with their meeting, as hard spheres 5 Å across, and with the products' parting, by detailed balance with such a meeting (or for a single product, with its falling apart at kT/h). They're forward rates, in the limit of high pressure, with any complex in a steady state. An error of 10 kJ/mol changes one eightfold at 300 °C. The shared entropies' error can be tenfold too, and isn't in the spread."}, "known_errors": ["Against measurements on small molecules, ωB97M-V missed three of our five marks. Its reaction enthalpies are off by 7 kJ/mol on average (8%) in 27 cases with no transition metal, which passed, and by 20 (24%) in 14 with one, which missed. Its 16 rates of abstraction are off threefold on average, which passed. Its 12 other rates are off twentyfold, and their changes between like cases by 106%, which missed. The worst are its only two of transition metals: Ti(NMe2)4 with NH3 is ten million times too slow, for no known reason, and Fe(CO)4 with H2, which changes spin, 20,000 times too fast. Its 20 activation energies are off by 7 kJ/mol (42%), which missed. In that order CCSD(T), which lacks that Ti case, is off by 6%, 16%, elevenfold, eightfold and 21%. Four more cases have no calculated rate. Nearly all the rates are of silanes and germanes, and none is of Mo, W, Ru, Rh or Ir, nor of an exchange between centres, a silylation, an addition to an oxo or a transfer of O.", "In 47 random cases with a rate, most of them small, a separate search from other random starts gave one over ten times higher in 1 (2%), by 300,000 times, and over ten times lower in 2.", "DFT refines only the potential's lowest saddle for a stage, unless that fails. "], "molecules": {"SiH2Cl2": {"spin": "singlet", "reacting_bonds": ["Si–H 1.47 Å, order 0.94"], "charges_e": ["Si +0.35"], "dipole_D": 1.23, "symmetry_number": 2}, "CH3C(O)OH": {"spin": "singlet", "reacting_bonds": ["H–O 0.97 Å, order 0.95"], "dipole_D": 1.77, "symmetry_number": 1}, "SiHCl2OC(CH3)(O)": {"spin": "singlet", "reacting_bonds": ["Si–O 1.67 Å, order 1.05; summed over that group's 2 donor atoms, 1.14"], "charges_e": ["Si +0.41"], "dipole_D": 2.31, "symmetry_number": 1}, "H2": {"spin": "singlet", "reacting_bonds": ["H–H 0.76 Å, order 1.00"], "dipole_D": 0.0, "symmetry_number": 2}}, "reaction_enthalpy_at_298_K_kJ_mol": {"ωB97M-V": -84.6, "PW6B95-D3(BJ)": -82.4, "PBE0-D3(BJ)": -75.2, "r²SCAN-D4": -87.7, "CCSD(T)": -85.2, "range": "12.5 kJ/mol, 15% of their mean size", "signs": "agree"}, "of_which_zero_point_kJ_mol": -19.9, "reaction_entropy_at_298_K_J_mol_K": -44.0, "ωB97M-V_reaction_free_energy_at_1_bar_kJ_mol": {"100 °C": -67.9, "200 °C": -63.4, "300 °C": -59.2, "400 °C": -55.2}, "paths": [{"whole_spin": "singlet", "tries": 192, "path": "The lowest found. A lower one may exist.", "stages": [{"saddle_between": "the reactants' complex and the products' complex, by descents in DFT", "imaginary_mode_cm-1": "935i", "enthalpy_over_the_free_reactants_at_298_K_kJ_mol": {"ωB97M-V": 74.9, "PW6B95-D3(BJ)": 71.3, "PBE0-D3(BJ)": 60.6, "r²SCAN-D4": 52.0, "CCSD(T)": 81.4, "range": "29.4 kJ/mol, 43% of their mean size", "signs": "agree"}, "of_which_zero_point_kJ_mol": -3.6, "entropy_at_298_K_J_mol_K": -172.3, "parting": ["Si–H 1.65 Å, order 0.53", "H–O 1.20 Å, order 0.46"], "forming": ["Si–O 1.78 Å, order 0.82; summed over that group's 2 donor atoms, 0.85", "H–H 1.00 Å, order 0.42"], "other_bonds_between_the_two": ["Si–H 2.24 Å, order 0.14"], "charge_on_the_first_reactants_atoms_e": -0.17, "structure_Å": "Cl 0.00 0.00 0.00; Si -1.30 -0.95 1.32; H -0.67 -2.29 1.25; H -2.03 0.52 1.38; Cl -1.23 -0.75 3.39; C -5.01 -1.83 -0.21; H -5.90 -1.21 -0.37; H -5.23 -2.66 0.48; H -4.66 -2.27 -1.16; C -3.90 -1.01 0.37; O -2.79 -1.63 0.63; O -4.05 0.21 0.60; H -2.97 0.50 1.04"}]}], "rates": {"°C": [100, 200, 300, 400], "log10_rate_constant_cm3_per_molecule_and_s": {"ωB97M-V": [-25.7, -23.6, -22.1, -21.1], "PW6B95-D3(BJ)": [-25.2, -23.2, -21.8, -20.8], "PBE0-D3(BJ)": [-23.7, -22.0, -20.8, -19.9], "r²SCAN-D4": [-22.5, -21.0, -20.0, -19.3], "CCSD(T)": [-26.7, -24.3, -22.7, -21.6], "range": [4.2, 3.3, 2.7, 2.3]}, "ωB97M-V_log10_chance_per_collision": [-16.3, -14.2, -12.7, -11.7], "ωB97M-V_limited_at_300_°C_by": "a saddle", "ωB97M-V_tunnelling_factor_at_the_highest_saddle": [1.8, 1.4, 1.3, 1.2]}, "run_times": ["search over shapes, conformers and spins, with the learned potential OrbMol-v2, 4 runs (2 to 11 atoms): 12 to 44 s each on 4 vCPUs (AMD EPYC, Intel Xeon).", "ωB97X-D3(BJ) relaxations and vibrations, and single points in four functionals, in PySCF, 3 runs (2 to 8 atoms): 8 to 142 s each on 4 vCPUs (AMD EPYC).", "ωB97X-D3(BJ) relaxations and vibrations, and single points in four functionals, in PySCF (11 atoms): 430 s on 8 vCPUs (AMD EPYC).", "search for a reaction's path, with the learned potential OrbMol-v2, 2 runs (13 atoms): 285 to 460 s each on 16 vCPUs (AMD EPYC).", "ωB97X-D3(BJ) saddle search and vibrations, and single points in four functionals, in PySCF (13 atoms): 1,079 s on 8 vCPUs (AMD EPYC).", "CCSD(T) in a triple-zeta basis, and MP2 in that and a quadruple-zeta one, in PySCF, 2 runs (11 to 13 atoms): 733 to 1,469 s each on 16 vCPUs (AMD EPYC).", "CCSD(T) in a triple-zeta basis, and MP2 in that and a quadruple-zeta one, in PySCF, 2 runs (2 to 5 atoms): 4 to 63 s each on 4 vCPUs (AMD EPYC).", "CCSD(T) in a triple-zeta basis, and MP2 in that and a quadruple-zeta one, in PySCF (8 atoms): 94 s on 8 vCPUs (AMD EPYC)."]}